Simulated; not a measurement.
{"material": "Pm-3m MgAg(110) on I4₁/amd GdVO₄(100)", "family": "metals on semiconductors and insulators", "design": {"substrate": "GdVO4", "film": "MgAg", "fit": 1}, "method": "One abrupt interface between two stoichiometric slabs in vacuum, at 0 K, with the film strained to the substrate. Indices are on the axes of each space group's standard setting. Each crystal was relaxed beforehand in r²SCAN+rVV10 in VASP. The learned potential PET-MAD ranked its faces and endings, and with D3 chose the arrangement, and but for magnetic metals and some other magnets set the film's thinning and inner displacements and each slab's far face, which DFT holds as they are. r²SCAN+rVV10 in our DFT code (PAW, 480 eV, dipole correction) relaxed up to 6 Å on each side of the interface, and the same atoms of each slab alone, for up to three pairs of endings. The values are those of the pair with the highest work of separation less the cost of its two cuts, which is the potential's less what the bare slabs gain in DFT. Band edges are those of the unstrained bulk crystals in HSE06, plus any spin–orbit shift from r²SCAN in VASP, lined up by the atoms' potentials in each slab's middle, and followed to the interface along any field there.", "check_against_measurements": {"summary": "The barriers were compared with published measurements on 249 pairs, whatever face was measured and with a pair's two barriers related by its measured gap, and were 0.45 eV off for electrons and 0.53 for holes (root mean square), with the largest misses on wide gaps. Their differences between two substrates under one metal beat predicting none, though for electrons only narrowly without the gaps of over 5 eV, but those between two metals on one substrate didn't: they were 0.44 eV off against 0.38, though 70% of those measured at 0.2 eV or more had the right sign. The works were compared with those of 62 pairs, mostly from liquid drops on ceramics or glass and then raised by 28% (the median by which the solid metals' calculated surface energies exceed their liquids' measured surface tensions), and were 0.76 J/m² too high on average, most of all on nitrides, SiC and diamond, and their differences were worse than predicting none (1.04 against 0.54 J/m²). The dipole is unchecked. Where two metals' barriers were calculated to differ by 0.65 eV or more, the measured difference was typically a third of that, so a ranking of metals is the calculation's, and may not hold in real contacts. The 25 electron barriers that were calculated at 0.6 eV or less, with 1.5 eV or more for holes, were 0.5 eV too low on average. About a fifth of the library was added after this comparison: most of its magnets, ordered alloys and semimetals, every crystal of over 24 atoms, and those with Pr, Nd or a noble gas. Eleven electron barriers with those metals, seven of them Cr's, were then 0.77 eV off, or 0.43 without Cr on BN, which was 2.2 eV too low. Three more were stopped unfinished.", "properties": {"electron barrier": {"bar": "missed, with an error in a change of substrate of 0.63 eV, against a bar of 0.40 and 1.31 for predicting no change", "least_change_taken_as_resolved": "0.65 eV"}, "hole barrier": {"bar": "missed, with an error in a change of substrate of 0.80 eV, against a bar of 0.40 and 1.71 for predicting no change", "least_change_taken_as_resolved": "0.8 eV"}}, "failed": {"a barrier's change between two metals on one substrate": "an error of 0.44 eV, against a bar of 0.40 and 0.38 for predicting no change", "work of separation": "an error in a change of 1.04 J/m², against a bar of 0.45 and 0.54 for predicting no change"}}, "known_limit": "Against measurements of liquid metals on crystals with a gap, this method's works of separation did worse than predicting no change. They are those of ideal, clean faces, and can be many times the measured ones, above all on diamond, SiC and nitrides. Where our DFT code holds a lanthanide's 4f shell in the core, it uses pslibrary's PAW files with an added f projector. That projector was set by agreement with VASP, so a repeat in VASP isn't wholly independent.", "warnings": ["The 4f electrons of Gd are held in the core, as for a trivalent atom, by pslibrary's PAW files with an added f projector that was set by agreement with VASP.", "Nothing tests how far the two crystals would react in time, or whether this interface could be grown. Other faces, endings or oxygen contents can give very different values."], "caution": "Some of these results are doubtful; see the notes after them.", "substrate": {"formula": "GdVO4", "space_group": "I4_1/amd", "lattice_lengths_A": [7.159, 7.159, 6.317], "face": "(100)", "cells_in_the_ending": 1, "outer_planes_before_relaxing": "O₂, Gd₂V₂O₄ at 1.3 Å, O₂ at 2.6 Å", "on_the_relaxed_bare_face": "each element's outermost atom lies at a depth of 0.0 Å for O, 1.2 Å for V and 1.3 Å for Gd", "hse06_gap_eV": 4.46, "r2scan_rvv10_gap_without_spin_orbit_coupling_eV": 3.31, "spin_orbit_coupling_included": true, "bare_ionisation_energy_eV": 8.59, "bare_electron_affinity_eV": 4.13}, "film": {"formula": "MgAg", "space_group": "Pm-3m", "lattice_lengths_A": [3.286, 3.286, 3.286], "face": "(110)", "cells_in_the_ending": 1, "outer_planes_before_relaxing": "MgAg, MgAg at 2.3 Å", "on_the_relaxed_bare_face": "each element's outermost atom lies at a depth of 0.0 Å for Mg and 0.2 Å for Ag", "note": "The lattice lengths are the unstrained crystal's, and the bare levels the strained film's.", "bare_work_function_eV": 4.18}, "fit": "6 cells of MgAg(110) on 2 of GdVO₄(100), with [001] along [001], in 90.4 Å² and 204 atoms; the film is strained by +2.7% and −3.9% in the plane and +1.6% along its normal", "values": {"electron_barrier_eV": 0.4, "hole_barrier_eV": 4.06, "work_of_separation_J_per_m2": 0.8, "shortest_distance_across_A": 1.98, "interface_dipole_eV": -0.35}, "standard_errors": {"electron_barrier_eV": 0.2, "hole_barrier_eV": 0.2, "interface_dipole_eV": 0.2}, "definitions": {"electron_barrier_eV": "The substrate's conduction edge less the Fermi level.", "hole_barrier_eV": "The Fermi level less the substrate's valence edge.", "work_of_separation_J_per_m2": "The energy to part the interface into two relaxed slabs, with the film still strained.", "shortest_distance_across_A": "The shortest distance between an atom of the substrate and one of the film.", "interface_dipole_eV": "How far joining raises the film's levels against the substrate's, from where a common vacuum level puts them.", "standard_errors": "Rough allowances for tied endings, a field in a slab, charge in r²SCAN's bands or a semimetal's gap on the k-mesh. They aren't statistical, and leave out the method's own error."}, "search": ["the learned potential PET-MAD, with D3's dispersion, relaxed 32 placings, and has a work of separation of 1.05 J/m² for this one", "GdVO₄ ends, before relaxing and in one cell of its face, in O₂, Gd₂V₂O₄ at 1.3 Å, O₂ at 2.6 Å", "MgAg ends, before relaxing and in one cell of its face, in MgAg, MgAg at 2.3 Å", "the potential has no spin, and was given Y in place of Gd"], "other_endings": [], "bonding": "shortest distance across 1.98 Å (Mg–O, the film's atom first); contacts within 1.17 times their covalent radii and 0.7 Å of both atoms' shortest: Mg–O 4.4 per nm² at 1.98–2.08 Å, Mg–Gd 4.4 per nm² at 3.64–3.88 Å", "structure": {"cell_A": [[6.317, 0.0, 0.0], [0.0, 14.318, 0.0], [0.0, 0.0, 44.8]], "symbols": "O O Gd Gd V V O O O O O O O O Gd Gd V V O O O O O O O O Gd Gd V V O O O O O O O O Gd Gd V V O O O O O O O O Gd Gd V V O O O O O O O O Gd Gd V V O O O O O O O O Gd Gd V V O O O O O O O O Gd Gd V V O O O O O O O O Gd Gd V V O O O O O O O O Gd Gd V V O O O O O O O O Gd Gd V V O O O O O O O O Gd Gd V V O O O O O O Mg Ag Mg Ag Mg Ag Mg Ag Mg Ag Mg Ag Mg Ag Mg Ag Mg Ag Mg Ag Mg Ag Mg Ag Mg Ag Mg Ag Mg Ag Mg Ag Mg Ag Mg Ag Mg Ag Mg Ag Mg Ag Mg Ag Mg Ag Mg Ag Mg Ag Mg Ag Mg Ag Mg Ag Mg Ag Mg Ag", "substrate_atoms": 144, "positions_from_the_learned_potential_A": [[5.16, 3.58, 6.54], [5.9, 0.0, 6.54], [1.53, 14.31, 7.85], [3.21, 3.58, 7.86], [0.0, 3.58, 7.72], [4.74, 14.32, 7.73], [1.14, 2.27, 7.67], [3.6, 1.3, 7.67], [1.14, 4.88, 7.67], [3.6, 5.85, 7.67], [5.81, 14.31, 9.1], [5.25, 3.58, 9.1], [2.05, 14.31, 10.02], [2.69, 3.58, 10.02], [4.74, 3.58, 11.31], [6.31, 14.32, 11.32], [3.17, 14.32, 11.33], [1.57, 3.58, 11.33], [4.25, 5.84, 11.34], [0.48, 4.89, 11.34], [4.25, 1.31, 11.34], [0.49, 2.26, 11.34], [2.67, 3.58, 12.63], [2.07, 7.16, 12.63], [5.22, 3.58, 13.57], [5.83, 0.0, 13.57], [1.58, 0.0, 14.89], [3.16, 3.58, 14.89], [0.0, 3.58, 14.89], [4.74, 0.0, 14.89], [1.09, 2.26, 14.89], [3.65, 1.32, 14.89], [1.09, 4.9, 14.89], [3.65, 5.84, 14.89], [5.83, 0.0, 16.21], [5.22, 3.58, 16.21], [2.07, 0.0, 17.15], [2.67, 3.58, 17.15], [4.74, 3.58, 18.47], [0.0, 0.0, 18.47], [3.16, 0.0, 18.47], [1.58, 3.58, 18.47], [4.25, 5.84, 18.47], [0.49, 4.9, 18.47], [4.25, 1.32, 18.47], [0.49, 2.26, 18.47], [2.67, 3.58, 19.78], [2.07, 7.16, 19.78], [5.22, 3.58, 20.73], [5.83, 0.0, 20.73], [1.58, 0.0, 21.96], [3.16, 3.58, 21.96], [0.01, 3.58, 22.03], [4.73, 0.0, 22.03], [1.09, 2.27, 22.05], [3.64, 1.32, 22.05], [1.1, 4.89, 22.03], [3.64, 5.85, 22.04], [5.85, 14.3, 23.34], [5.2, 3.6, 23.34], [2.09, 14.29, 24.27], [2.65, 3.61, 24.27], [4.69, 3.58, 25.46], [0.04, 0.0, 25.46], [3.18, 14.31, 25.57], [1.54, 3.6, 25.57], [4.25, 5.86, 25.68], [0.43, 4.9, 25.63], [4.26, 1.33, 25.58], [0.47, 2.26, 25.57], [2.68, 3.63, 26.87], [2.07, 7.45, 26.9], [5.16, 10.73, 6.54], [5.9, 7.16, 6.54], [1.53, 7.16, 7.85], [3.21, 10.73, 7.86], [0.0, 10.74, 7.72], [4.74, 7.16, 7.73], [1.14, 9.43, 7.67], [3.6, 8.46, 7.67], [1.14, 12.04, 7.67], [3.6, 13.01, 7.67], [5.81, 7.15, 9.1], [5.25, 10.74, 9.1], [2.05, 7.15, 10.02], [2.69, 10.74, 10.02], [4.74, 10.74, 11.31], [6.31, 7.16, 11.32], [3.17, 7.16, 11.33], [1.57, 10.74, 11.33], [4.25, 13.0, 11.34], [0.48, 12.05, 11.34], [4.25, 8.47, 11.34], [0.49, 9.42, 11.34], [2.67, 10.74, 12.63], [2.07, 14.32, 12.63], [5.22, 10.74, 13.57], [5.83, 7.16, 13.57], [1.58, 7.16, 14.89], [3.16, 10.74, 14.89], [0.0, 10.74, 14.89], [4.74, 7.16, 14.89], [1.09, 9.42, 14.89], [3.65, 8.47, 14.89], [1.09, 12.05, 14.89], [3.65, 13.0, 14.89], [5.83, 7.16, 16.21], [5.22, 10.74, 16.21], [2.07, 7.16, 17.15], [2.67, 10.74, 17.15], [4.74, 10.74, 18.47], [0.0, 7.16, 18.47], [3.16, 7.16, 18.47], [1.58, 10.74, 18.47], [4.25, 13.0, 18.47], [0.49, 12.05, 18.47], [4.25, 8.47, 18.47], [0.49, 9.42, 18.47], [2.67, 10.74, 19.78], [2.07, 14.32, 19.78], [5.22, 10.74, 20.73], [5.83, 7.16, 20.73], [1.58, 7.16, 21.97], [3.16, 10.74, 21.97], [0.01, 10.75, 22.03], [4.73, 7.15, 22.03], [1.09, 9.43, 22.07], [3.64, 8.47, 22.07], [1.1, 12.05, 22.04], [3.64, 13.01, 22.04], [5.85, 7.12, 23.35], [5.2, 10.78, 23.35], [2.06, 7.1, 24.29], [2.67, 10.8, 24.29], [4.73, 10.75, 25.49], [0.0, 7.15, 25.5], [3.17, 7.2, 25.58], [1.56, 10.71, 25.58], [4.3, 13.01, 25.64], [0.48, 12.05, 25.67], [4.3, 8.48, 25.51], [0.43, 9.43, 25.51], [2.65, 10.46, 26.9], [2.05, 14.27, 26.86], [2.36, 4.21, 38.26], [3.94, 1.83, 38.08], [2.36, 1.82, 35.81], [3.94, 4.21, 35.88], [2.36, 4.21, 33.5], [3.94, 1.82, 33.5], [2.36, 1.81, 31.11], [3.93, 4.21, 31.14], [2.41, 4.17, 28.76], [4.09, 1.8, 28.9], [2.36, 13.76, 38.26], [3.94, 11.37, 38.08], [2.36, 11.36, 35.81], [3.94, 13.75, 35.88], [2.36, 13.76, 33.5], [3.94, 11.37, 33.5], [2.34, 11.36, 31.17], [3.89, 13.73, 31.15], [2.31, 13.75, 28.76], [4.0, 11.34, 28.97], [2.36, 8.98, 38.26], [3.94, 6.6, 38.08], [2.36, 6.59, 35.81], [3.94, 8.98, 35.88], [2.36, 8.98, 33.5], [3.94, 6.6, 33.5], [2.38, 6.58, 31.18], [3.84, 8.97, 30.98], [2.36, 8.95, 28.3], [4.06, 6.57, 28.97], [5.52, 4.21, 38.26], [0.78, 1.83, 38.08], [5.52, 1.82, 35.81], [0.78, 4.21, 35.88], [5.52, 4.21, 33.5], [0.78, 1.82, 33.5], [5.52, 1.81, 31.23], [0.82, 4.2, 31.15], [5.56, 4.23, 28.94], [0.63, 1.8, 28.9], [5.52, 13.76, 38.26], [0.78, 11.37, 38.08], [5.52, 11.36, 35.81], [0.78, 13.75, 35.88], [5.52, 13.76, 33.5], [0.78, 11.37, 33.5], [5.5, 11.31, 31.24], [0.78, 13.73, 31.14], [5.47, 13.69, 28.94], [0.65, 11.35, 28.96], [5.52, 8.98, 38.26], [0.78, 6.6, 38.08], [5.52, 6.59, 35.81], [0.78, 8.98, 35.88], [5.52, 8.98, 33.5], [0.78, 6.6, 33.5], [5.53, 6.63, 31.25], [0.87, 8.96, 30.98], [5.52, 8.96, 28.81], [0.71, 6.57, 28.97]], "relaxed_positions_A": [[5.16, 3.58, 6.54], [5.9, 0.0, 6.54], [1.53, 14.31, 7.85], [3.21, 3.58, 7.86], [0.0, 3.58, 7.72], [4.74, 14.32, 7.73], [1.14, 2.27, 7.67], [3.6, 1.3, 7.67], [1.14, 4.88, 7.67], [3.6, 5.85, 7.67], [5.81, 14.31, 9.1], [5.25, 3.58, 9.1], [2.05, 14.31, 10.02], [2.69, 3.58, 10.02], [4.74, 3.58, 11.31], [6.31, 14.32, 11.32], [3.17, 14.32, 11.33], [1.57, 3.58, 11.33], [4.25, 5.84, 11.34], [0.48, 4.89, 11.34], [4.25, 1.31, 11.34], [0.49, 2.26, 11.34], [2.67, 3.58, 12.63], [2.07, 7.16, 12.63], [5.22, 3.58, 13.57], [5.83, 0.0, 13.57], [1.58, 0.0, 14.89], [3.16, 3.58, 14.89], [0.0, 3.58, 14.89], [4.74, 0.0, 14.89], [1.09, 2.26, 14.89], [3.65, 1.32, 14.89], [1.09, 4.9, 14.89], [3.65, 5.84, 14.89], [5.83, 0.0, 16.21], [5.22, 3.58, 16.21], [2.07, 0.0, 17.15], [2.67, 3.58, 17.15], [4.74, 3.58, 18.47], [0.0, 0.0, 18.47], [3.16, 0.0, 18.47], [1.58, 3.58, 18.47], [4.25, 5.84, 18.47], [0.49, 4.9, 18.47], [4.25, 1.32, 18.47], [0.49, 2.26, 18.47], [2.67, 3.58, 19.78], [2.07, 7.16, 19.78], [5.22, 3.58, 20.73], [5.83, 0.0, 20.73], [1.58, 0.0, 22.03], [3.15, 3.58, 22.03], [-0.0, 3.58, 22.04], [4.74, 0.0, 22.04], [1.09, 2.27, 22.05], [3.65, 1.31, 22.05], [1.09, 4.89, 22.04], [3.64, 5.85, 22.04], [5.84, 14.31, 23.36], [5.21, 3.59, 23.36], [2.06, 14.3, 24.3], [2.67, 3.6, 24.3], [4.71, 3.58, 25.55], [0.02, 0.01, 25.55], [3.17, 14.31, 25.61], [1.56, 3.59, 25.61], [4.23, 5.86, 25.71], [0.44, 4.89, 25.67], [4.26, 1.32, 25.62], [0.47, 2.27, 25.62], [2.68, 3.63, 26.92], [2.07, 7.43, 26.94], [5.16, 10.73, 6.54], [5.9, 7.16, 6.54], [1.53, 7.16, 7.85], [3.21, 10.73, 7.86], [0.0, 10.74, 7.72], [4.74, 7.16, 7.73], [1.14, 9.43, 7.67], [3.6, 8.46, 7.67], [1.14, 12.04, 7.67], [3.6, 13.01, 7.67], [5.81, 7.15, 9.1], [5.25, 10.74, 9.1], [2.05, 7.15, 10.02], [2.69, 10.74, 10.02], [4.74, 10.74, 11.31], [6.31, 7.16, 11.32], [3.17, 7.16, 11.33], [1.57, 10.74, 11.33], [4.25, 13.0, 11.34], [0.48, 12.05, 11.34], [4.25, 8.47, 11.34], [0.49, 9.42, 11.34], [2.67, 10.74, 12.63], [2.07, 14.32, 12.63], [5.22, 10.74, 13.57], [5.83, 7.16, 13.57], [1.58, 7.16, 14.89], [3.16, 10.74, 14.89], [0.0, 10.74, 14.89], [4.74, 7.16, 14.89], [1.09, 9.42, 14.89], [3.65, 8.47, 14.89], [1.09, 12.05, 14.89], [3.65, 13.0, 14.89], [5.83, 7.16, 16.21], [5.22, 10.74, 16.21], [2.07, 7.16, 17.15], [2.67, 10.74, 17.15], [4.74, 10.74, 18.47], [0.0, 7.16, 18.47], [3.16, 7.16, 18.47], [1.58, 10.74, 18.47], [4.25, 13.0, 18.47], [0.49, 12.05, 18.47], [4.25, 8.47, 18.47], [0.49, 9.42, 18.47], [2.67, 10.74, 19.78], [2.07, 14.32, 19.78], [5.22, 10.74, 20.73], [5.83, 7.16, 20.73], [1.58, 7.16, 22.04], [3.16, 10.74, 22.04], [0.0, 10.74, 22.04], [4.74, 7.15, 22.04], [1.09, 9.43, 22.07], [3.65, 8.47, 22.07], [1.1, 12.05, 22.04], [3.65, 13.01, 22.04], [5.84, 7.13, 23.36], [5.22, 10.77, 23.36], [2.04, 7.11, 24.32], [2.7, 10.79, 24.32], [4.74, 10.75, 25.57], [-0.01, 7.15, 25.57], [3.16, 7.2, 25.61], [1.57, 10.71, 25.61], [4.29, 13.01, 25.67], [0.5, 12.05, 25.71], [4.3, 8.48, 25.55], [0.44, 9.43, 25.55], [2.67, 10.48, 26.94], [2.05, 14.28, 26.92], [2.36, 4.2, 38.38], [3.94, 1.81, 38.2], [2.36, 1.81, 35.93], [3.94, 4.19, 36.0], [2.36, 4.2, 33.62], [3.94, 1.81, 33.62], [2.36, 1.81, 31.21], [3.93, 4.2, 31.25], [2.41, 4.16, 28.81], [4.09, 1.8, 28.99], [2.36, 13.75, 38.38], [3.94, 11.36, 38.2], [2.36, 11.35, 35.93], [3.94, 13.74, 36.0], [2.36, 13.74, 33.62], [3.94, 11.36, 33.62], [2.34, 11.37, 31.27], [3.9, 13.73, 31.26], [2.31, 13.76, 28.82], [4.01, 11.34, 29.04], [2.36, 8.97, 38.38], [3.94, 6.59, 38.2], [2.36, 6.58, 35.93], [3.94, 8.97, 36.0], [2.36, 8.97, 33.62], [3.94, 6.58, 33.62], [2.37, 6.56, 31.27], [3.84, 8.97, 31.08], [2.36, 8.96, 28.32], [4.06, 6.59, 29.05], [5.52, 4.2, 38.38], [0.78, 1.81, 38.2], [5.52, 1.81, 35.93], [0.78, 4.19, 36.0], [5.52, 4.2, 33.62], [0.78, 1.81, 33.62], [5.52, 1.81, 31.34], [0.82, 4.2, 31.26], [5.57, 4.24, 29.03], [0.63, 1.8, 28.99], [5.52, 13.75, 38.38], [0.78, 11.36, 38.2], [5.52, 11.35, 35.93], [0.78, 13.74, 36.0], [5.52, 13.74, 33.62], [0.78, 11.36, 33.62], [5.5, 11.3, 31.35], [0.78, 13.73, 31.25], [5.47, 13.68, 29.03], [0.65, 11.33, 29.04], [5.52, 8.97, 38.38], [0.78, 6.59, 38.2], [5.52, 6.58, 35.93], [0.78, 8.97, 36.0], [5.52, 8.97, 33.62], [0.78, 6.58, 33.62], [5.53, 6.63, 31.35], [0.88, 8.96, 31.09], [5.52, 8.96, 28.92], [0.7, 6.58, 29.04]], "largest_force_eV_per_A": 0.02}, "notes_on_the_results": {"warnings": ["The Fermi level has reached r²SCAN's own conduction band, whose carriers hold it back, so the barriers are less sure. The edges are read just behind the relaxed atoms."]}, "run_times": ["structure search with the learned potential PET-MAD and D3 (204 atoms): 408 s on 16 vCPUs (AMD EPYC).", "r²SCAN+rVV10 potentials and edges of a bulk crystal in our DFT code (12 atoms): 6 s on 16 vCPUs (AMD EPYC).", "HSE06 band edges of a bulk crystal in our DFT code (12 atoms): 31 s on 16 vCPUs (AMD EPYC).", "r²SCAN+rVV10 relaxation of a slab in our DFT code, 2 runs (144 to 204 atoms): 1,130 to 7,045 s each on 16 vCPUs (AMD EPYC).", "r²SCAN+rVV10 single point of a slab in our DFT code, 2 runs (144 to 204 atoms): 584 to 6,099 s each on 16 vCPUs (AMD EPYC).", "r²SCAN+rVV10 relaxation of a slab in our DFT code (60 atoms): 38 s on 16 vCPUs (AMD EPYC).", "r²SCAN+rVV10 single point of a slab in our DFT code (60 atoms): 44 s on 16 vCPUs (AMD EPYC)."]}